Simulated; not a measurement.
{"material": "P6₃/mmc Be(0001) on F-43m GaN(110)", "family": "metals on semiconductors and insulators", "design": {"substrate": "GaN F-43m", "film": "Be", "fit": 1}, "method": "One abrupt interface between two stoichiometric slabs in vacuum, at 0 K, with the film strained to the substrate. Indices are on the axes of each space group's standard setting. Each crystal was relaxed beforehand in r²SCAN+rVV10 in VASP. The learned potential PET-MAD ranked its faces and endings, and with D3 chose the arrangement, and but for magnetic metals and some other magnets set the film's thinning and inner displacements and each slab's far face, which DFT holds as they are. r²SCAN+rVV10 in our DFT code (PAW, 480 eV, dipole correction) relaxed up to 6 Å on each side of the interface, and the same atoms of each slab alone, for up to three pairs of endings. The values are those of the pair with the highest work of separation less the cost of its two cuts, which is the potential's less what the bare slabs gain in DFT. Band edges are those of the unstrained bulk crystals in HSE06, plus any spin–orbit shift from r²SCAN in VASP, lined up by the atoms' potentials in each slab's middle, and followed to the interface along any field there.", "check_against_measurements": {"summary": "The barriers were compared with published measurements on 249 pairs, whatever face was measured and with a pair's two barriers related by its measured gap, and were 0.45 eV off for electrons and 0.53 for holes (root mean square), with the largest misses on wide gaps. Their differences between two substrates under one metal beat predicting none, though for electrons only narrowly without the gaps of over 5 eV, but those between two metals on one substrate didn't: they were 0.44 eV off against 0.38, though 70% of those measured at 0.2 eV or more had the right sign. The works were compared with those of 62 pairs, mostly from liquid drops on ceramics or glass and then raised by 28% (the median by which the solid metals' calculated surface energies exceed their liquids' measured surface tensions), and were 0.76 J/m² too high on average, most of all on nitrides, SiC and diamond, and their differences were worse than predicting none (1.04 against 0.54 J/m²). The dipole is unchecked. Where two metals' barriers were calculated to differ by 0.65 eV or more, the measured difference was typically a third of that, so a ranking of metals is the calculation's, and may not hold in real contacts. The 25 electron barriers that were calculated at 0.6 eV or less, with 1.5 eV or more for holes, were 0.5 eV too low on average. About a fifth of the library was added after this comparison: most of its magnets, ordered alloys and semimetals, every crystal of over 24 atoms, and those with Pr, Nd or a noble gas. Eleven electron barriers with those metals, seven of them Cr's, were then 0.77 eV off, or 0.43 without Cr on BN, which was 2.2 eV too low. Three more were stopped unfinished.", "properties": {"electron barrier": {"bar": "missed, with an error in a change of substrate of 0.63 eV, against a bar of 0.40 and 1.31 for predicting no change", "least_change_taken_as_resolved": "0.65 eV"}, "hole barrier": {"bar": "missed, with an error in a change of substrate of 0.80 eV, against a bar of 0.40 and 1.71 for predicting no change", "least_change_taken_as_resolved": "0.8 eV"}}, "failed": {"a barrier's change between two metals on one substrate": "an error of 0.44 eV, against a bar of 0.40 and 0.38 for predicting no change", "work of separation": "an error in a change of 1.04 J/m², against a bar of 0.45 and 0.54 for predicting no change"}}, "known_limit": "Against measurements of liquid metals on crystals with a gap, this method's works of separation did worse than predicting no change. They are those of ideal, clean faces, and can be many times the measured ones, above all on diamond, SiC and nitrides. Our DFT code often warns that a k-mesh, which is shifted off Γ, lacks the crystal's symmetry. For 107 bulk crystals with that warning, the HSE06 gaps were within 0.1 eV of VASP's. Its effect on the slabs is untested.", "warnings": ["Nothing tests how far the two crystals would react in time, or whether this interface could be grown. Other faces, endings or oxygen contents can give very different values."], "substrate": {"formula": "GaN", "space_group": "F-43m", "lattice_lengths_A": [4.497, 4.497, 4.497], "face": "(110)", "cells_in_the_ending": 1, "outer_planes_before_relaxing": "GaN, GaN at 1.6 Å", "on_the_relaxed_bare_face": "each element's outermost atom lies at a depth of 0.0 Å for N and 0.2 Å for Ga", "hse06_gap_eV": 3.0, "r2scan_rvv10_gap_without_spin_orbit_coupling_eV": 2.14, "spin_orbit_coupling_included": true, "bare_ionisation_energy_eV": 6.66, "bare_electron_affinity_eV": 3.66}, "film": {"formula": "Be", "space_group": "P6_3/mmc", "lattice_lengths_A": [2.261, 2.261, 3.574], "face": "(0001)", "cells_in_the_ending": 1, "outer_planes_before_relaxing": "Be, Be at 1.8 Å", "note": "The lattice lengths are the unstrained crystal's, and the bare levels the strained film's.", "bare_work_function_eV": 5.47}, "fit": "16 cells of Be(0001) on 5 of GaN(110), with [11-20] along [001], in 71.5 Å² and 216 atoms; the film is strained by +1.5% and −0.6% in the plane and +0.1% along its normal", "values": {"electron_barrier_eV": 0.72, "hole_barrier_eV": 2.29, "work_of_separation_J_per_m2": 1.84, "shortest_distance_across_A": 1.69, "interface_dipole_eV": 1.09}, "standard_errors": {}, "definitions": {"electron_barrier_eV": "The substrate's conduction edge less the Fermi level.", "hole_barrier_eV": "The Fermi level less the substrate's valence edge.", "work_of_separation_J_per_m2": "The energy to part the interface into two relaxed slabs, with the film still strained.", "shortest_distance_across_A": "The shortest distance between an atom of the substrate and one of the film.", "interface_dipole_eV": "How far joining raises the film's levels against the substrate's, from where a common vacuum level puts them."}, "search": ["the learned potential PET-MAD, with D3's dispersion, relaxed 32 placings, and has a work of separation of 1.89 J/m² for this one", "GaN ends, before relaxing and in one cell of its face, in GaN, GaN at 1.6 Å", "Be ends, before relaxing and in one cell of its face, in Be, Be at 1.8 Å"], "other_endings": [], "bonding": "shortest distance across 1.69 Å (Be–N, the film's atom first); contacts within 1.17 times their covalent radii and 0.7 Å of both atoms' shortest: Be–N 7.0 per nm² at 1.69–1.78 Å, Be–Ga 14.0 per nm² at 2.22–2.52 Å", "structure": {"cell_A": [[0.0, 4.497, 0.0], [-15.898, 0.0, 0.0], [0.0, 0.0, 43.2]], "symbols": "Ga N Ga N Ga N Ga N Ga N Ga N Ga N Ga N Ga N Ga N Ga N Ga N Ga N Ga N Ga N Ga N Ga N Ga N Ga N Ga N Ga N Ga N Ga N Ga N Ga N Ga N Ga N Ga N Ga N Ga N Ga N Ga N Ga N Ga N Ga N Ga N Ga N Ga N Ga N Ga N Ga N Ga N Ga N Ga N Ga N Ga N Ga N Ga N Ga N Ga N Ga N Ga N Ga N Ga N Ga N Ga N Ga N Ga N Ga N Ga N Be Be Be Be Be Be Be Be Be Be Be Be Be Be Be Be Be Be Be Be Be Be Be Be Be Be Be Be Be Be Be Be Be Be Be Be Be Be Be Be Be Be Be Be Be Be Be Be Be Be Be Be Be Be Be Be Be Be Be Be Be Be Be Be Be Be Be Be Be Be Be Be Be Be Be Be Be Be Be Be Be Be Be Be Be Be Be Be Be Be Be Be Be Be Be Be", "substrate_atoms": 120, "positions_from_the_learned_potential_A": [[-11.13, 2.47, 7.66], [-9.54, 3.36, 7.43], [-12.72, 0.02, 8.99], [-11.13, 1.12, 9.03], [-11.13, 2.26, 10.64], [-12.72, 3.38, 10.61], [-12.72, 0.0, 12.2], [-11.13, 1.12, 12.2], [-11.13, 2.25, 13.79], [-12.72, 3.37, 13.79], [-9.54, 0.0, 15.38], [-11.13, 1.12, 15.38], [-11.13, 2.25, 16.97], [-9.54, 3.37, 16.97], [-12.72, 0.0, 18.56], [-11.13, 1.12, 18.56], [-11.13, 2.26, 20.13], [-12.72, 3.37, 20.16], [-12.72, 0.02, 21.72], [-11.14, 1.14, 21.74], [-11.13, 2.29, 23.3], [-12.75, 3.38, 23.32], [-12.7, 4.46, 24.87], [-11.18, 1.19, 24.88], [-7.95, 2.47, 7.66], [-6.36, 3.36, 7.43], [-9.54, 0.02, 8.99], [-7.95, 1.12, 9.03], [-7.95, 2.26, 10.64], [-9.54, 3.38, 10.61], [-9.54, 0.0, 12.2], [-7.95, 1.12, 12.2], [-7.95, 2.25, 13.79], [-9.54, 3.37, 13.79], [-6.36, 0.0, 15.38], [-7.95, 1.12, 15.38], [-7.95, 2.25, 16.97], [-6.36, 3.37, 16.97], [-9.54, 0.0, 18.56], [-7.95, 1.12, 18.56], [-7.95, 2.26, 20.12], [-9.54, 3.38, 20.16], [-9.54, 0.03, 21.71], [-7.95, 1.14, 21.72], [-7.95, 2.29, 23.27], [-9.54, 3.41, 23.32], [-9.53, 0.08, 24.86], [-7.9, 1.18, 24.83], [-4.77, 2.47, 7.66], [-3.18, 3.36, 7.43], [-6.36, 0.02, 8.99], [-4.77, 1.12, 9.03], [-4.77, 2.26, 10.64], [-6.36, 3.38, 10.61], [-6.36, 0.0, 12.2], [-4.77, 1.12, 12.2], [-4.77, 2.25, 13.79], [-6.36, 3.37, 13.79], [-3.18, 0.0, 15.38], [-4.77, 1.12, 15.38], [-4.77, 2.25, 16.97], [-3.18, 3.37, 16.97], [-6.36, 0.0, 18.56], [-4.77, 1.12, 18.56], [-4.77, 2.24, 20.14], [-6.36, 3.37, 20.15], [-6.36, 0.02, 21.7], [-4.77, 1.12, 21.76], [-4.77, 2.23, 23.35], [-6.33, 3.38, 23.3], [-6.39, 4.45, 24.85], [-4.68, 1.14, 25.05], [-1.59, 2.47, 7.66], [-15.9, 3.36, 7.43], [-3.18, 0.02, 8.99], [-1.59, 1.12, 9.03], [-1.59, 2.26, 10.64], [-3.18, 3.38, 10.61], [-3.18, 0.0, 12.2], [-1.59, 1.12, 12.2], [-1.59, 2.25, 13.79], [-3.18, 3.37, 13.79], [-0.0, 0.0, 15.38], [-1.59, 1.12, 15.38], [-1.59, 2.25, 16.97], [-0.0, 3.37, 16.97], [-3.18, 0.0, 18.56], [-1.59, 1.12, 18.56], [-1.59, 2.24, 20.13], [-3.18, 3.36, 20.14], [-3.18, 4.49, 21.7], [-1.59, 1.1, 21.72], [-1.6, 2.2, 23.3], [-3.19, 3.32, 23.26], [-3.15, 4.37, 24.83], [-1.61, 1.04, 24.82], [-14.31, 2.47, 7.66], [-12.72, 3.36, 7.43], [-15.9, 0.02, 8.99], [-14.31, 1.12, 9.03], [-14.31, 2.26, 10.64], [-15.9, 3.38, 10.61], [0.0, 0.0, 12.2], [-14.31, 1.12, 12.2], [-14.31, 2.25, 13.79], [0.0, 3.37, 13.79], [-12.72, 0.0, 15.38], [-14.31, 1.12, 15.38], [-14.31, 2.25, 16.97], [-12.72, 3.37, 16.97], [0.0, 0.0, 18.56], [-14.31, 1.12, 18.56], [-14.31, 2.24, 20.15], [-15.89, 3.36, 20.15], [-15.9, 4.49, 21.71], [-14.31, 1.12, 21.78], [-14.31, 2.23, 23.38], [-0.0, 3.32, 23.28], [-0.05, 4.4, 24.83], [-14.41, 1.16, 25.09], [-0.92, 4.28, 35.77], [-1.59, 0.92, 33.95], [-0.91, 4.29, 32.16], [-1.6, 0.91, 30.32], [-0.95, 4.27, 28.62], [-1.55, 0.97, 26.52], [-14.83, 3.16, 35.77], [-15.5, 4.29, 33.95], [-14.82, 3.16, 32.16], [-15.5, 4.28, 30.39], [-14.76, 3.12, 28.61], [-15.56, 4.1, 27.01], [-0.92, 2.04, 35.77], [-1.59, 3.16, 33.95], [-0.91, 2.04, 32.16], [-1.58, 3.16, 30.4], [-0.86, 2.06, 28.44], [-1.66, 3.21, 26.82], [-14.83, 0.91, 35.77], [-15.5, 2.04, 33.95], [-14.82, 0.92, 32.16], [-15.51, 2.02, 30.34], [-14.82, 0.89, 28.57], [-15.3, 2.09, 26.39], [-12.84, 4.28, 35.77], [-13.52, 0.92, 33.95], [-12.84, 4.29, 32.16], [-13.52, 0.91, 30.37], [-12.82, 4.27, 28.67], [-13.53, 0.95, 26.75], [-10.85, 3.16, 35.77], [-11.53, 4.29, 33.95], [-10.85, 3.16, 32.16], [-11.53, 4.29, 30.41], [-10.84, 3.16, 28.64], [-11.51, 4.24, 26.92], [-12.84, 2.04, 35.77], [-13.52, 3.16, 33.95], [-12.84, 2.04, 32.16], [-13.52, 3.16, 30.4], [-12.8, 2.04, 28.54], [-13.41, 3.23, 26.89], [-10.85, 0.91, 35.77], [-11.53, 2.04, 33.95], [-10.85, 0.92, 32.16], [-11.54, 2.04, 30.36], [-10.87, 0.9, 28.64], [-11.41, 2.04, 26.34], [-8.87, 4.28, 35.77], [-9.54, 0.92, 33.95], [-8.86, 4.29, 32.16], [-9.55, 0.92, 30.4], [-8.85, 4.29, 28.7], [-9.52, 0.9, 27.06], [-6.88, 3.16, 35.77], [-7.55, 4.29, 33.95], [-6.88, 3.16, 32.16], [-7.55, 4.31, 30.42], [-6.88, 3.19, 28.71], [-7.62, 4.2, 26.92], [-8.87, 2.04, 35.77], [-9.54, 3.16, 33.95], [-8.86, 2.04, 32.16], [-9.54, 3.17, 30.42], [-8.85, 2.08, 28.62], [-9.55, 3.22, 26.91], [-6.88, 0.91, 35.77], [-7.55, 2.04, 33.95], [-6.88, 0.92, 32.16], [-7.55, 2.05, 30.37], [-6.9, 0.95, 28.53], [-7.71, 2.05, 26.26], [-4.89, 4.28, 35.77], [-5.57, 0.92, 33.95], [-4.89, 4.29, 32.16], [-5.57, 0.93, 30.36], [-4.93, 4.31, 28.61], [-5.48, 0.91, 26.74], [-2.9, 3.16, 35.77], [-3.58, 4.29, 33.95], [-2.9, 3.16, 32.16], [-3.58, 4.29, 30.4], [-2.86, 3.15, 28.7], [-3.67, 4.06, 27.01], [-4.89, 2.04, 35.77], [-5.57, 3.16, 33.95], [-4.89, 2.04, 32.16], [-5.55, 3.17, 30.4], [-4.86, 2.09, 28.51], [-5.74, 3.22, 26.91], [-2.9, 0.91, 35.77], [-3.58, 2.04, 33.95], [-2.9, 0.92, 32.16], [-3.58, 2.03, 30.35], [-2.91, 0.93, 28.46], [-3.84, 2.1, 26.27]], "relaxed_positions_A": [[-11.13, 2.47, 7.66], [-9.54, 3.36, 7.43], [-12.72, 0.02, 8.99], [-11.13, 1.12, 9.03], [-11.13, 2.26, 10.64], [-12.72, 3.38, 10.61], [-12.72, 0.0, 12.2], [-11.13, 1.12, 12.2], [-11.13, 2.25, 13.79], [-12.72, 3.37, 13.79], [-9.54, 0.0, 15.38], [-11.13, 1.12, 15.38], [-11.13, 2.25, 16.97], [-9.54, 3.37, 16.97], [-12.72, 0.0, 18.56], [-11.13, 1.12, 18.56], [-11.13, 2.26, 20.14], [-12.72, 3.38, 20.15], [-12.72, 0.02, 21.72], [-11.13, 1.15, 21.72], [-11.13, 2.3, 23.3], [-12.75, 3.39, 23.31], [-12.7, 4.48, 24.89], [-11.18, 1.19, 24.83], [-7.95, 2.47, 7.66], [-6.36, 3.36, 7.43], [-9.54, 0.02, 8.99], [-7.95, 1.12, 9.03], [-7.95, 2.26, 10.64], [-9.54, 3.38, 10.61], [-9.54, 0.0, 12.2], [-7.95, 1.12, 12.2], [-7.95, 2.25, 13.79], [-9.54, 3.37, 13.79], [-6.36, 0.0, 15.38], [-7.95, 1.12, 15.38], [-7.95, 2.25, 16.97], [-6.36, 3.37, 16.97], [-9.54, 0.0, 18.56], [-7.95, 1.12, 18.56], [-7.95, 2.26, 20.14], [-9.54, 3.38, 20.15], [-9.54, 0.04, 21.73], [-7.94, 1.15, 21.71], [-7.95, 2.3, 23.29], [-9.54, 3.42, 23.32], [-9.53, 0.07, 24.91], [-7.89, 1.18, 24.81], [-4.77, 2.47, 7.66], [-3.18, 3.36, 7.43], [-6.36, 0.02, 8.99], [-4.77, 1.12, 9.03], [-4.77, 2.26, 10.64], [-6.36, 3.38, 10.61], [-6.36, 0.0, 12.2], [-4.77, 1.12, 12.2], [-4.77, 2.25, 13.79], [-6.36, 3.37, 13.79], [-3.18, 0.0, 15.38], [-4.77, 1.12, 15.38], [-4.77, 2.25, 16.97], [-3.18, 3.37, 16.97], [-6.36, 0.0, 18.56], [-4.77, 1.12, 18.56], [-4.77, 2.25, 20.16], [-6.35, 3.37, 20.15], [-6.36, 0.02, 21.72], [-4.76, 1.12, 21.75], [-4.78, 2.22, 23.36], [-6.33, 3.38, 23.3], [-6.38, 4.45, 24.88], [-4.67, 1.16, 25.02], [-1.59, 2.47, 7.66], [-15.9, 3.36, 7.43], [-3.18, 0.02, 8.99], [-1.59, 1.12, 9.03], [-1.59, 2.26, 10.64], [-3.18, 3.38, 10.61], [-3.18, 0.0, 12.2], [-1.59, 1.12, 12.2], [-1.59, 2.25, 13.79], [-3.18, 3.37, 13.79], [0.0, 0.0, 15.38], [-1.59, 1.12, 15.38], [-1.59, 2.25, 16.97], [0.0, 3.37, 16.97], [-3.18, 0.0, 18.56], [-1.59, 1.12, 18.56], [-1.59, 2.24, 20.15], [-3.18, 3.36, 20.14], [-3.18, 4.48, 21.72], [-1.59, 1.1, 21.71], [-1.59, 2.2, 23.32], [-3.18, 3.31, 23.27], [-3.16, 4.36, 24.87], [-1.6, 1.01, 24.81], [-14.31, 2.47, 7.66], [-12.72, 3.36, 7.43], [-15.9, 0.02, 8.99], [-14.31, 1.12, 9.03], [-14.31, 2.26, 10.64], [-15.9, 3.38, 10.61], [0.0, 0.0, 12.2], [-14.31, 1.12, 12.2], [-14.31, 2.25, 13.79], [0.0, 3.37, 13.79], [-12.72, 0.0, 15.38], [-14.31, 1.12, 15.38], [-14.31, 2.25, 16.97], [-12.72, 3.37, 16.97], [0.0, 0.0, 18.56], [-14.31, 1.12, 18.56], [-14.31, 2.25, 20.16], [-15.9, 3.36, 20.14], [-15.9, 4.49, 21.73], [-14.31, 1.12, 21.76], [-14.3, 2.23, 23.37], [0.0, 3.31, 23.28], [-0.01, 4.38, 24.87], [-14.39, 1.18, 25.03], [-0.91, 4.25, 35.85], [-1.59, 0.88, 34.02], [-0.91, 4.26, 32.23], [-1.61, 0.88, 30.37], [-0.92, 4.23, 28.67], [-1.54, 0.96, 26.5], [-14.82, 3.13, 35.85], [-15.5, 4.26, 34.02], [-14.82, 3.13, 32.23], [-15.5, 4.24, 30.45], [-14.76, 3.08, 28.67], [-15.57, 4.03, 27.03], [-0.91, 2.01, 35.85], [-1.59, 3.13, 34.02], [-0.91, 2.01, 32.23], [-1.58, 3.13, 30.45], [-0.84, 2.02, 28.45], [-1.72, 3.19, 26.9], [-14.82, 0.88, 35.85], [-15.5, 2.01, 34.02], [-14.82, 0.89, 32.23], [-15.52, 1.99, 30.38], [-14.81, 0.83, 28.58], [-15.23, 2.01, 26.37], [-12.84, 4.25, 35.85], [-13.51, 0.88, 34.02], [-12.83, 4.26, 32.23], [-13.53, 0.88, 30.42], [-12.81, 4.22, 28.73], [-13.5, 0.89, 26.82], [-10.85, 3.13, 35.85], [-11.53, 4.26, 34.02], [-10.85, 3.13, 32.23], [-11.53, 4.25, 30.47], [-10.82, 3.12, 28.7], [-11.53, 4.17, 26.98], [-12.84, 2.01, 35.85], [-13.51, 3.13, 34.02], [-12.83, 2.01, 32.23], [-13.52, 3.13, 30.46], [-12.79, 2.01, 28.57], [-13.42, 3.2, 26.93], [-10.85, 0.88, 35.85], [-11.53, 2.01, 34.02], [-10.85, 0.89, 32.23], [-11.54, 2.01, 30.42], [-10.88, 0.86, 28.67], [-11.36, 1.94, 26.36], [-8.86, 4.25, 35.85], [-9.54, 0.88, 34.02], [-8.86, 4.26, 32.23], [-9.55, 0.89, 30.47], [-8.87, 4.25, 28.76], [-9.53, 0.85, 27.12], [-6.88, 3.13, 35.85], [-7.55, 4.26, 34.02], [-6.87, 3.13, 32.23], [-7.55, 4.28, 30.47], [-6.88, 3.18, 28.75], [-7.64, 4.14, 26.97], [-8.86, 2.01, 35.85], [-9.54, 3.13, 34.02], [-8.86, 2.01, 32.23], [-9.55, 3.14, 30.49], [-8.85, 2.05, 28.67], [-9.56, 3.17, 26.94], [-6.88, 0.88, 35.85], [-7.55, 2.01, 34.02], [-6.87, 0.89, 32.23], [-7.56, 2.02, 30.42], [-6.92, 0.92, 28.56], [-7.73, 1.94, 26.33], [-4.89, 4.25, 35.85], [-5.56, 0.88, 34.02], [-4.89, 4.26, 32.23], [-5.59, 0.9, 30.41], [-4.93, 4.29, 28.67], [-5.53, 0.87, 26.79], [-2.9, 3.13, 35.85], [-3.58, 4.26, 34.02], [-2.9, 3.13, 32.23], [-3.59, 4.26, 30.46], [-2.87, 3.15, 28.74], [-3.7, 4.01, 27.04], [-4.89, 2.01, 35.85], [-5.56, 3.13, 34.02], [-4.89, 2.01, 32.23], [-5.56, 3.15, 30.46], [-4.86, 2.07, 28.54], [-5.76, 3.19, 26.93], [-2.9, 0.88, 35.85], [-3.58, 2.01, 34.02], [-2.9, 0.89, 32.23], [-3.59, 2.0, 30.38], [-2.89, 0.9, 28.45], [-3.87, 2.03, 26.3]], "largest_force_eV_per_A": 0.066}, "run_times": ["structure search with the learned potential PET-MAD and D3 (216 atoms): 578 s on 16 vCPUs (AMD EPYC).", "r²SCAN+rVV10 potentials and edges of a bulk crystal in our DFT code (2 atoms): 6 s on 16 vCPUs (AMD EPYC).", "HSE06 band edges of a bulk crystal in our DFT code (2 atoms): 4 s on 16 vCPUs (AMD EPYC).", "r²SCAN+rVV10 relaxation of a slab in our DFT code, 3 runs (96 to 216 atoms): 84 to 971 s each on 16 vCPUs (Intel Xeon).", "r²SCAN+rVV10 single point of a slab in our DFT code, 3 runs (96 to 216 atoms): 43 to 595 s each on 16 vCPUs (AMD EPYC, Intel Xeon)."]}